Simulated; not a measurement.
{"formula": "YNi4", "space_group": "C2/m", "property": "Bader charges", "method": {"name": "r²SCAN, with Bader's analysis of the density", "program": "our DFT code", "known_error": "In our tests on over 100 crystals, our DFT code's and VASP's mean charges of an element differed by 0.01 e in the median, and by about 0.3 e at most, in perchlorates, where our DFT code's match a calculation with all the electrons."}, "notes": ["Sites are numbered by element in the order of the structure's list, and are given only where an element's atoms differ by 0.05 e or more.", "A Bader charge is not an oxidation state: in a salt it's usually smaller, and in an alloy it also counts how the atoms share the space.", "Our own script averages the atoms' charges, and gives any maximum of the density on a bond between two like atoms of a non-metal or metalloid to those atoms.", "Electrons between the atoms, as in an electride, count as an atom's unless the density has a maximum there."], "caution": "The crystal's structure or ground state is in some doubt; see the notes after the results.", "structure": {"cell": {"a": 4.813, "b": 8.447, "c": 10.114, "beta": 99.44}, "sites": [["Y", "2a", 0, 0, 0], ["Y", "4i", 0.13, 0, 0.3567], ["Ni", "4g", 0, 0.3347, 0], ["Ni", "4i", 0.4301, 0, 0.8002], ["Ni", "8j", 0.1321, 0.3206, 0.4027], ["Ni", "8j", 0.1847, 0.2502, 0.8041]], "relaxed_in": "r²SCAN", "starting_structure": "a guess, made by putting other elements into another crystal's structure, and relaxing or resizing it with learned potentials"}, "values": {"mean_charges_e": {"Y": 1.65, "Ni": -0.41}, "charges_of_unlike_sites_e": {"Y1": 1.71, "Y2": 1.62, "Ni1": -0.35, "Ni2": -0.41, "Ni3": -0.47, "Ni4": -0.39}, "mean_basin_volumes_Å3": {"Y": 13.9, "Ni": 13.4}}, "ground_state": {"method": "r²SCAN", "program": "our DFT code", "energy_above_hull_meV_per_atom": 19, "magnetic_order": "ferromagnetic", "kind_of_order_is_decided_in_this_method": false}, "notes_on_the_results": {"notes": ["The remaining notes are on the crystal's structure and ground state.", "The magnetic order is undecided, since the lowest states are too close to rank with confidence. DFT often gives a metal weak moments that the real one lacks, so this one's may not be real."]}, "run_times": {"this_property": ["Our DFT code, r²SCAN single point with Bader charges (15 atoms, 432 k-points, spin-polarised): 2.7 min on 16 vCPUs (Intel Xeon)."]}}